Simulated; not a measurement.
{"material": "R-3 MgPSe₃(0001) on P6₃/mmc SrCuAs(10-12)", "family": "junctions of semiconductors and insulators", "design": {"substrate": "SrCuAs", "film": "MgPSe3", "fit": 1}, "method": "One abrupt interface between two stoichiometric slabs in vacuum, at 0 K, with the film strained to the substrate. Indices are on the axes of each space group's standard setting. Each crystal was relaxed beforehand in r²SCAN+rVV10 in VASP. The learned potential PET-MAD ranked its faces and endings, and with D3 chose the arrangement, and but for magnetic metals and some other magnets set the film's thinning and inner displacements and each slab's far face, which DFT holds as they are. r²SCAN+rVV10 in our DFT code (PAW, 480 eV, dipole correction) relaxed up to 6 Å on each side of the interface, and the same atoms of each slab alone, for up to three pairs of endings. The values are those of the pair with the highest work of separation less the cost of its two cuts, which is the potential's less what the bare slabs gain in DFT. Band edges are those of the unstrained bulk crystals in HSE06, plus any spin–orbit shift from r²SCAN in VASP, lined up by the atoms' potentials in each slab's middle, and followed to the interface along any field there.", "check_against_measurements": {"summary": "The valence offsets were compared with published measurements on 103 pairs, whatever face was measured, and the conduction offsets on 40, many of them derived from measured gaps. They were 0.91 and 0.93 eV off (root mean square). Half of the valence offsets were within 0.38 eV, but 19 missed by over 1 eV, and the worst by 3.9 eV. Sorted afterwards, those with a face that is said to be made neutral by a partly filled plane, or with a warning of a field, did no better than predicting no change, and those with a gap of over 6 eV were about 1.2 eV off. The work and the dipole are unchecked. About a fifth of the library was added after this comparison: most of its magnets, ordered alloys and semimetals, every crystal of over 24 atoms, and those with Pr, Nd or a noble gas.", "properties": {"valence offset": {"bar": "missed, with a mean error in a change of 0.92 eV, against a bar of 0.35 and 1.76 for predicting no change", "least_change_taken_as_resolved": "0.95 eV"}, "conduction offset": {"bar": "missed, with a mean error in a change of 0.70 eV, against a bar of 0.35 and 1.42 for predicting no change", "least_change_taken_as_resolved": "0.95 eV"}}}, "known_limit": "Our DFT code often warns that a k-mesh, which is shifted off Γ, lacks the crystal's symmetry. For 107 bulk crystals with that warning, the HSE06 gaps were within 0.1 eV of VASP's. Its effect on the slabs is untested.", "warnings": ["Nothing tests how far the two crystals would react in time, or whether this interface could be grown. Other faces, endings or oxygen contents can give very different values."], "caution": "Some of these results are doubtful; see the notes after them.", "substrate": {"formula": "SrCuAs", "space_group": "P6_3/mmc", "lattice_lengths_A": [4.242, 4.242, 8.512], "face": "(10-12)", "cells_in_the_ending": 1, "outer_planes_before_relaxing": "CuAs, Sr₂ at 0.5 Å, CuAs at 0.9 Å, CuAs at 2.8 Å", "on_the_relaxed_bare_face": "each element's outermost atom lies at a depth of 0.0 Å for As, 0.1 Å for Cu and 0.2 Å for Sr", "hse06_gap_eV": 0.52, "r2scan_rvv10_gap_without_spin_orbit_coupling_eV": 0.11, "spin_orbit_coupling_included": true, "bare_ionisation_energy_eV": 3.25, "bare_electron_affinity_eV": 2.73}, "film": {"formula": "MgPSe3", "space_group": "R-3", "lattice_lengths_A": [6.392, 6.392, 20.19], "face": "(0001)", "cells_in_the_ending": 1, "outer_planes_before_relaxing": "Se₃, P at 0.6 Å, Mg₂ at 1.7 Å, P at 2.8 Å", "on_the_relaxed_bare_face": "each element's outermost atom lies at a depth of 0.0 Å for Se, 0.6 Å for P and 1.7 Å for Mg", "note": "The lattice lengths are the unstrained crystal's, and the bare levels the strained film's.", "hse06_gap_eV": 3.0, "r2scan_rvv10_gap_without_spin_orbit_coupling_eV": 2.45, "spin_orbit_coupling_included": true, "bare_ionisation_energy_eV": 6.63, "bare_electron_affinity_eV": 3.63}, "fit": "4 cells of MgPSe₃(0001) on 3 of SrCuAs(10-12), with [10-10] along [10-1-1], in 143.1 Å² and 264 atoms; the film is strained by +1.6% and −0.4% in the plane and −0.1% along its normal", "values": {"valence_offset_eV": -2.45, "conduction_offset_eV": 0.03, "work_of_separation_J_per_m2": 0.57, "shortest_distance_across_A": 2.46, "interface_dipole_eV": 0.93, "alignment": "between types I and II, as the two conduction edges are nearly level"}, "standard_errors": {}, "definitions": {"valence_offset_eV": "The film's valence edge less the substrate's.", "conduction_offset_eV": "The film's conduction edge less the substrate's.", "work_of_separation_J_per_m2": "The energy to part the interface into two relaxed slabs, with the film still strained.", "shortest_distance_across_A": "The shortest distance between an atom of the substrate and one of the film.", "interface_dipole_eV": "How far joining raises the film's levels against the substrate's, from where a common vacuum level puts them."}, "search": ["the learned potential PET-MAD, with D3's dispersion, relaxed 32 placings, and has a work of separation of 0.64 J/m² for this one", "SrCuAs ends, before relaxing and in one cell of its face, in CuAs, Sr₂ at 0.5 Å, CuAs at 0.9 Å, CuAs at 2.8 Å", "MgPSe₃ ends, before relaxing and in one cell of its face, in Se₃, P at 0.6 Å, Mg₂ at 1.7 Å, P at 2.8 Å"], "other_endings": [], "bonding": "shortest distance across 2.46 Å (Se–Cu, the film's atom first); contacts within 1.17 times their covalent radii and 0.7 Å of both atoms' shortest: Se–Cu 2.1 per nm² at 2.46–2.89 Å, Se–Sr 5.6 per nm² at 3.12–3.53 Å, P–Sr 0.7 per nm² at 3.27 Å", "structure": {"cell_A": [[0.0, 11.245, 0.0], [-12.726, 0.0, 0.0], [0.0, 0.0, 53.76]], "symbols": "Cu As Sr Sr Cu As Cu As Sr Sr Cu As Cu As Sr Sr Cu As Cu As Sr Sr Cu As Cu As Sr Sr Cu As Cu As Sr Sr Cu As Cu As Sr Sr Cu As Cu As Sr Sr Cu As Cu As Sr Sr Cu As Cu As Sr Sr Cu As Cu As Sr Sr Cu As Cu As Sr Sr Cu As Cu As Sr Sr Cu As Cu As Sr Sr Cu As Cu As Sr Sr Cu As Cu As Sr Sr Cu As Cu As Sr Sr Cu As Cu As Sr Sr Cu As Cu As Sr Sr Cu As Cu As Sr Sr Cu As Cu As Sr Sr Cu As Cu As Sr Sr Cu As Cu As Sr Sr Cu As Cu As Sr Sr Cu As Se Se Se P Mg Mg P Se Se Se Se Se Se P Mg Mg P Se Se Se Se Se Se P Mg Mg P Se Se Se Se Se Se P Mg Mg P Se Se Se Se Se Se P Mg Mg P Se Se Se Se Se Se P Mg Mg P Se Se Se Se Se Se P Mg Mg P Se Se Se Se Se Se P Mg Mg P Se Se Se Se Se Se P Mg Mg P Se Se Se Se Se Se P Mg Mg P Se Se Se Se Se Se P Mg Mg P Se Se Se Se Se Se P Mg Mg P Se Se Se", "substrate_atoms": 144, "positions_from_the_learned_potential_A": [[-6.37, 2.64, 7.17], [-4.24, 8.1, 6.98], [-6.37, 5.86, 7.2], [-8.49, 11.2, 7.39], [-6.36, 8.89, 7.79], [-8.49, 3.28, 7.71], [-4.24, 4.89, 9.59], [-6.36, 10.56, 9.64], [-8.49, 8.09, 10.12], [-6.37, 2.48, 10.18], [-8.48, 0.08, 10.57], [-6.36, 5.66, 10.53], [-6.36, 7.28, 12.41], [-4.24, 1.65, 12.41], [-6.36, 10.49, 12.88], [-8.48, 4.87, 12.88], [-6.36, 2.45, 13.34], [-8.48, 8.08, 13.34], [-4.24, 9.68, 15.2], [-6.36, 4.05, 15.2], [-8.48, 1.64, 15.66], [-6.36, 7.27, 15.66], [-8.48, 4.85, 16.12], [-6.36, 10.48, 16.12], [-6.36, 0.83, 17.98], [-4.24, 6.45, 17.98], [-6.36, 4.04, 18.44], [-8.48, 9.67, 18.44], [-6.36, 7.25, 18.9], [-8.48, 1.63, 18.9], [-4.24, 3.23, 20.76], [-6.36, 8.86, 20.76], [-8.48, 6.44, 21.22], [-6.36, 0.82, 21.22], [-8.48, 9.66, 21.68], [-6.36, 4.03, 21.68], [-6.38, 5.59, 23.55], [-4.24, 0.04, 23.51], [-6.38, 8.84, 23.93], [-8.49, 3.19, 24.03], [-6.38, 0.81, 24.5], [-8.49, 6.35, 24.48], [-4.25, 8.06, 26.16], [-6.29, 2.45, 26.33], [-8.48, 11.08, 27.11], [-6.34, 5.72, 26.81], [-8.44, 2.9, 27.08], [-6.35, 8.84, 26.95], [-2.13, 2.64, 7.17], [-0.0, 8.1, 6.98], [-2.12, 5.86, 7.2], [-4.25, 11.2, 7.39], [-2.12, 8.89, 7.79], [-4.25, 3.28, 7.71], [-0.0, 4.89, 9.59], [-2.12, 10.56, 9.64], [-4.24, 8.09, 10.12], [-2.12, 2.48, 10.18], [-4.24, 0.08, 10.57], [-2.12, 5.66, 10.53], [-2.12, 7.28, 12.41], [-0.0, 1.65, 12.41], [-2.12, 10.49, 12.88], [-4.24, 4.87, 12.88], [-2.12, 2.45, 13.34], [-4.24, 8.08, 13.34], [-0.0, 9.68, 15.2], [-2.12, 4.05, 15.2], [-4.24, 1.64, 15.66], [-2.12, 7.27, 15.66], [-4.24, 4.85, 16.12], [-2.12, 10.48, 16.12], [-2.12, 0.83, 17.98], [-0.0, 6.45, 17.98], [-2.12, 4.04, 18.44], [-4.24, 9.67, 18.44], [-2.12, 7.25, 18.9], [-4.24, 1.63, 18.9], [-0.0, 3.23, 20.76], [-2.12, 8.86, 20.76], [-4.24, 6.44, 21.22], [-2.12, 0.82, 21.22], [-4.24, 9.66, 21.68], [-2.12, 4.03, 21.68], [-2.11, 5.59, 23.55], [-12.72, 0.04, 23.53], [-2.12, 8.84, 23.92], [-4.24, 3.2, 24.02], [-2.11, 0.8, 24.47], [-4.25, 6.35, 24.43], [-0.01, 8.08, 26.19], [-2.16, 2.45, 26.28], [-4.24, 11.15, 26.79], [-2.15, 5.74, 26.78], [-4.21, 3.06, 27.33], [-2.15, 8.86, 26.93], [-10.61, 2.64, 7.17], [-8.48, 8.1, 6.98], [-10.61, 5.86, 7.2], [-0.01, 11.2, 7.39], [-10.61, 8.89, 7.79], [-0.01, 3.28, 7.71], [-8.48, 4.89, 9.59], [-10.6, 10.56, 9.64], [-0.0, 8.09, 10.12], [-10.61, 2.48, 10.18], [-0.0, 0.08, 10.57], [-10.61, 5.66, 10.53], [-10.6, 7.28, 12.41], [-8.48, 1.65, 12.41], [-10.6, 10.49, 12.88], [-12.73, 4.87, 12.88], [-10.6, 2.45, 13.34], [-12.73, 8.08, 13.34], [-8.48, 9.68, 15.2], [-10.6, 4.05, 15.2], [-12.73, 1.64, 15.66], [-10.6, 7.27, 15.66], [-12.73, 4.85, 16.12], [-10.6, 10.48, 16.12], [-10.6, 0.83, 17.98], [-8.48, 6.45, 17.98], [-10.6, 4.04, 18.44], [-12.73, 9.67, 18.44], [-10.6, 7.25, 18.9], [-12.73, 1.63, 18.9], [-8.48, 3.23, 20.76], [-10.6, 8.86, 20.76], [-12.73, 6.44, 21.22], [-10.6, 0.82, 21.22], [-12.73, 9.66, 21.68], [-10.6, 4.03, 21.68], [-10.6, 5.59, 23.57], [-8.49, 0.04, 23.54], [-10.6, 8.84, 23.91], [-12.72, 3.19, 24.06], [-10.6, 0.78, 24.57], [-12.72, 6.36, 24.47], [-8.49, 8.07, 26.2], [-10.63, 2.45, 26.41], [-0.01, 11.1, 26.97], [-10.63, 5.73, 26.89], [-0.06, 2.88, 27.27], [-10.62, 8.91, 26.9], [-2.98, 9.91, 46.78], [-3.0, 6.23, 46.77], [-12.56, 8.06, 46.78], [-1.94, 8.07, 46.18], [-11.49, 9.94, 45.08], [-11.49, 6.19, 45.05], [-1.95, 8.07, 43.96], [-0.91, 6.22, 43.36], [-0.89, 9.9, 43.36], [-4.05, 8.08, 43.36], [-12.56, 8.04, 40.09], [-9.41, 9.98, 40.09], [-12.6, 0.55, 40.09], [-11.53, 6.19, 39.49], [-1.98, 8.06, 38.4], [-11.52, 9.94, 38.36], [-1.98, 0.57, 37.27], [-0.95, 9.97, 36.67], [-4.1, 8.02, 36.67], [-0.91, 6.21, 36.67], [-12.61, 0.57, 33.35], [-12.69, 8.11, 33.41], [-9.48, 9.94, 33.53], [-11.56, 9.94, 32.87], [-1.96, 0.48, 31.63], [-2.04, 8.07, 31.63], [-11.5, 9.87, 30.68], [-10.47, 7.99, 30.2], [-10.44, 0.45, 29.98], [-0.86, 9.88, 29.93], [-9.35, 9.91, 46.78], [-9.36, 6.23, 46.77], [-6.2, 8.06, 46.78], [-8.31, 8.07, 46.18], [-5.13, 9.94, 45.08], [-5.13, 6.19, 45.05], [-8.31, 8.07, 43.96], [-7.27, 6.22, 43.36], [-7.25, 9.9, 43.36], [-10.42, 8.08, 43.36], [-6.2, 8.04, 40.09], [-3.04, 9.98, 40.09], [-6.23, 0.55, 40.09], [-5.16, 6.19, 39.49], [-8.35, 8.06, 38.4], [-5.16, 9.94, 38.36], [-8.35, 0.57, 37.27], [-7.31, 9.97, 36.67], [-10.47, 8.02, 36.67], [-7.27, 6.21, 36.67], [-6.16, 0.57, 33.37], [-6.23, 8.11, 33.41], [-3.05, 9.91, 33.33], [-5.17, 9.94, 32.78], [-8.38, 0.56, 31.88], [-8.4, 8.12, 31.85], [-5.24, 9.88, 30.57], [-4.19, 8.04, 29.97], [-4.15, 0.47, 29.92], [-7.4, 10.01, 30.13], [-6.17, 4.29, 46.78], [-6.18, 0.61, 46.77], [-3.01, 2.44, 46.78], [-5.12, 2.45, 46.18], [-1.94, 4.32, 45.08], [-1.94, 0.57, 45.05], [-5.13, 2.44, 43.96], [-4.09, 0.6, 43.36], [-4.07, 4.28, 43.36], [-7.24, 2.46, 43.36], [-3.02, 2.42, 40.09], [-12.59, 4.36, 40.09], [-3.05, 6.18, 40.09], [-1.98, 0.57, 39.49], [-5.17, 2.44, 38.4], [-1.98, 4.32, 38.36], [-5.16, 6.19, 37.27], [-4.13, 4.34, 36.67], [-7.28, 2.4, 36.67], [-4.09, 0.59, 36.67], [-3.05, 6.09, 33.18], [-3.09, 2.45, 33.14], [-12.68, 4.26, 33.27], [-2.02, 4.26, 32.55], [-5.27, 6.26, 31.68], [-5.25, 2.38, 31.54], [-1.95, 4.24, 30.31], [-0.78, 2.41, 29.81], [-0.92, 6.13, 29.79], [-4.1, 4.19, 29.58], [-12.53, 4.29, 46.78], [-12.54, 0.61, 46.77], [-9.38, 2.44, 46.78], [-11.49, 2.45, 46.18], [-8.31, 4.32, 45.08], [-8.31, 0.57, 45.05], [-11.49, 2.44, 43.96], [-10.45, 0.6, 43.36], [-10.43, 4.28, 43.36], [-0.87, 2.46, 43.36], [-9.38, 2.42, 40.09], [-6.22, 4.36, 40.09], [-9.42, 6.18, 40.09], [-8.34, 0.57, 39.49], [-11.53, 2.44, 38.4], [-8.34, 4.32, 38.36], [-11.53, 6.19, 37.27], [-10.49, 4.34, 36.67], [-0.92, 2.4, 36.67], [-10.45, 0.59, 36.67], [-9.35, 6.14, 33.45], [-9.44, 2.51, 33.38], [-6.21, 4.27, 33.23], [-8.36, 4.32, 32.76], [-11.54, 6.22, 31.86], [-11.52, 2.41, 31.68], [-8.4, 4.33, 30.54], [-7.45, 2.44, 29.91], [-7.35, 6.17, 29.9], [-10.53, 4.4, 29.99]], "relaxed_positions_A": [[-6.37, 2.64, 7.17], [-4.24, 8.1, 6.98], [-6.37, 5.86, 7.2], [-8.49, 11.2, 7.39], [-6.36, 8.89, 7.79], [-8.49, 3.28, 7.71], [-4.24, 4.89, 9.59], [-6.36, 10.56, 9.64], [-8.49, 8.09, 10.12], [-6.37, 2.48, 10.18], [-8.48, 0.08, 10.57], [-6.36, 5.66, 10.53], [-6.36, 7.28, 12.41], [-4.24, 1.65, 12.41], [-6.36, 10.49, 12.88], [-8.48, 4.87, 12.88], [-6.36, 2.45, 13.34], [-8.48, 8.08, 13.34], [-4.24, 9.68, 15.2], [-6.36, 4.05, 15.2], [-8.48, 1.64, 15.66], [-6.36, 7.27, 15.66], [-8.48, 4.85, 16.12], [-6.36, 10.48, 16.12], [-6.36, 0.83, 17.98], [-4.24, 6.45, 17.98], [-6.36, 4.04, 18.44], [-8.48, 9.67, 18.44], [-6.36, 7.25, 18.9], [-8.48, 1.63, 18.9], [-4.24, 3.23, 20.76], [-6.36, 8.86, 20.76], [-8.48, 6.44, 21.22], [-6.36, 0.82, 21.22], [-8.48, 9.66, 21.68], [-6.36, 4.03, 21.68], [-6.39, 5.56, 23.57], [-4.25, 0.01, 23.5], [-6.39, 8.81, 23.94], [-8.51, 3.15, 24.05], [-6.4, 0.74, 24.47], [-8.51, 6.32, 24.46], [-4.27, 7.96, 26.22], [-6.34, 2.33, 26.29], [-8.5, 11.0, 27.05], [-6.38, 5.56, 26.88], [-8.46, 2.77, 27.15], [-6.39, 8.69, 26.98], [-2.13, 2.64, 7.17], [-0.0, 8.1, 6.98], [-2.12, 5.86, 7.2], [-4.25, 11.2, 7.39], [-2.12, 8.89, 7.79], [-4.25, 3.28, 7.71], [-0.0, 4.89, 9.59], [-2.12, 10.56, 9.64], [-4.24, 8.09, 10.12], [-2.12, 2.48, 10.18], [-4.24, 0.08, 10.57], [-2.12, 5.66, 10.53], [-2.12, 7.28, 12.41], [0.0, 1.65, 12.41], [-2.12, 10.49, 12.88], [-4.24, 4.87, 12.88], [-2.12, 2.45, 13.34], [-4.24, 8.08, 13.34], [0.0, 9.68, 15.2], [-2.12, 4.05, 15.2], [-4.24, 1.64, 15.66], [-2.12, 7.27, 15.66], [-4.24, 4.85, 16.12], [-2.12, 10.48, 16.12], [-2.12, 0.83, 17.98], [0.0, 6.45, 17.98], [-2.12, 4.04, 18.44], [-4.24, 9.67, 18.44], [-2.12, 7.25, 18.9], [-4.24, 1.63, 18.9], [0.0, 3.23, 20.76], [-2.12, 8.86, 20.76], [-4.24, 6.44, 21.22], [-2.12, 0.82, 21.22], [-4.24, 9.66, 21.68], [-2.12, 4.03, 21.68], [-2.14, 5.56, 23.59], [-12.73, 0.02, 23.53], [-2.12, 8.81, 23.93], [-4.25, 3.15, 24.05], [-2.13, 0.76, 24.49], [-4.26, 6.32, 24.43], [-0.05, 7.97, 26.25], [-2.18, 2.39, 26.34], [-4.27, 11.08, 26.74], [-2.25, 5.59, 27.0], [-4.27, 2.94, 27.36], [-2.16, 8.75, 26.95], [-10.61, 2.64, 7.17], [-8.48, 8.1, 6.98], [-10.61, 5.86, 7.2], [-0.01, 11.2, 7.39], [-10.61, 8.89, 7.79], [-0.01, 3.28, 7.71], [-8.48, 4.89, 9.59], [-10.6, 10.56, 9.64], [-0.0, 8.09, 10.12], [-10.61, 2.48, 10.18], [-0.0, 0.08, 10.57], [-10.61, 5.66, 10.53], [-10.6, 7.28, 12.41], [-8.48, 1.65, 12.41], [-10.6, 10.49, 12.88], [-12.73, 4.87, 12.88], [-10.6, 2.45, 13.34], [-12.73, 8.08, 13.34], [-8.48, 9.68, 15.2], [-10.6, 4.05, 15.2], [-12.73, 1.64, 15.66], [-10.6, 7.27, 15.66], [-12.73, 4.85, 16.12], [-10.6, 10.48, 16.12], [-10.6, 0.83, 17.98], [-8.48, 6.45, 17.98], [-10.6, 4.04, 18.44], [-12.73, 9.67, 18.44], [-10.6, 7.25, 18.9], [-12.73, 1.63, 18.9], [-8.48, 3.23, 20.76], [-10.6, 8.86, 20.76], [-12.73, 6.44, 21.22], [-10.6, 0.82, 21.22], [-12.73, 9.66, 21.68], [-10.6, 4.03, 21.68], [-10.63, 5.56, 23.59], [-8.51, 0.01, 23.53], [-10.62, 8.82, 23.92], [-12.75, 3.16, 24.1], [-10.61, 0.76, 24.55], [-12.75, 6.32, 24.46], [-8.52, 7.96, 26.26], [-10.64, 2.41, 26.39], [-0.03, 11.05, 26.91], [-10.69, 5.63, 26.93], [-0.06, 2.76, 27.33], [-10.65, 8.77, 26.93], [-2.88, 9.94, 46.73], [-2.89, 6.26, 46.73], [-12.45, 8.09, 46.73], [-1.84, 8.1, 46.13], [-11.38, 9.97, 45.03], [-11.38, 6.23, 45.01], [-1.84, 8.1, 43.92], [-0.8, 6.26, 43.32], [-0.78, 9.93, 43.32], [-3.95, 8.11, 43.32], [-12.46, 8.07, 40.04], [-9.3, 10.02, 40.04], [-12.49, 0.59, 40.04], [-11.42, 6.23, 39.44], [-1.88, 8.1, 38.35], [-11.42, 9.97, 38.32], [-1.88, 0.6, 37.23], [-0.84, 10.0, 36.63], [-4.0, 8.05, 36.63], [-0.8, 6.24, 36.63], [-12.54, 0.57, 33.37], [-12.59, 8.14, 33.39], [-9.38, 9.99, 33.58], [-11.47, 9.96, 32.86], [-1.84, 0.54, 31.47], [-1.91, 8.05, 31.46], [-11.39, 9.9, 30.66], [-10.27, 8.08, 30.22], [-10.27, 0.44, 30.03], [-0.73, 9.85, 29.82], [-9.24, 9.94, 46.73], [-9.25, 6.26, 46.73], [-6.09, 8.09, 46.73], [-8.2, 8.1, 46.13], [-5.02, 9.97, 45.03], [-5.02, 6.23, 45.01], [-8.2, 8.1, 43.92], [-7.17, 6.26, 43.32], [-7.14, 9.93, 43.32], [-10.31, 8.11, 43.32], [-6.1, 8.07, 40.04], [-2.94, 10.02, 40.04], [-6.13, 0.59, 40.04], [-5.06, 6.23, 39.44], [-8.24, 8.1, 38.35], [-5.06, 9.97, 38.32], [-8.24, 0.6, 37.23], [-7.2, 10.0, 36.63], [-10.36, 8.05, 36.63], [-7.17, 6.24, 36.63], [-5.98, 0.65, 33.32], [-6.03, 8.11, 33.3], [-2.91, 9.94, 33.21], [-5.05, 10.01, 32.72], [-8.23, 0.6, 31.89], [-8.28, 8.18, 31.92], [-5.12, 9.96, 30.51], [-4.09, 8.17, 29.82], [-4.05, 0.54, 29.79], [-7.29, 10.06, 30.11], [-6.06, 4.32, 46.73], [-6.07, 0.64, 46.73], [-2.91, 2.47, 46.73], [-5.02, 2.48, 46.13], [-1.84, 4.35, 45.03], [-1.84, 0.6, 45.01], [-5.02, 2.48, 43.92], [-3.98, 0.63, 43.32], [-3.96, 4.31, 43.32], [-7.13, 2.49, 43.32], [-2.91, 2.45, 40.04], [-12.48, 4.39, 40.04], [-2.95, 6.21, 40.04], [-1.87, 0.6, 39.44], [-5.06, 2.47, 38.35], [-1.87, 4.35, 38.32], [-5.06, 6.22, 37.23], [-4.02, 4.38, 36.63], [-7.18, 2.43, 36.63], [-3.99, 0.62, 36.63], [-2.99, 6.07, 32.85], [-3.04, 2.53, 32.83], [-12.66, 4.3, 33.2], [-1.89, 4.29, 32.16], [-5.18, 6.2, 31.24], [-5.12, 2.68, 31.1], [-1.69, 4.2, 29.91], [-0.45, 2.29, 29.85], [-0.56, 6.19, 29.73], [-4.61, 4.51, 29.22], [-12.42, 4.32, 46.73], [-12.43, 0.64, 46.73], [-9.27, 2.47, 46.73], [-11.38, 2.48, 46.13], [-8.2, 4.35, 45.03], [-8.2, 0.6, 45.01], [-11.38, 2.48, 43.92], [-10.35, 0.63, 43.32], [-10.33, 4.31, 43.32], [-0.77, 2.49, 43.32], [-9.28, 2.45, 40.04], [-6.12, 4.39, 40.04], [-9.31, 6.21, 40.04], [-8.24, 0.6, 39.44], [-11.42, 2.47, 38.35], [-8.24, 4.35, 38.32], [-11.42, 6.22, 37.23], [-10.39, 4.38, 36.63], [-0.82, 2.43, 36.63], [-10.35, 0.62, 36.63], [-9.29, 6.16, 33.46], [-9.3, 2.54, 33.43], [-6.1, 4.36, 33.1], [-8.26, 4.37, 32.73], [-11.46, 6.24, 31.78], [-11.38, 2.42, 31.74], [-8.39, 4.38, 30.52], [-7.51, 2.46, 29.86], [-7.54, 6.32, 29.83], [-10.5, 4.36, 30.02]], "largest_force_eV_per_A": 0.029}, "notes_on_the_results": {"warnings": ["The crystals have begun to react or mix, and the values include that. These atoms have lost at least half of their shortest bonds to their own crystal, and are bonded to the other: 1 Se of MgPSe₃ (from P to Cu)."]}, "run_times": ["structure search with the learned potential PET-MAD and D3 (264 atoms): 601 s on 16 vCPUs (AMD EPYC).", "r²SCAN+rVV10 potentials and edges of a bulk crystal in our DFT code, 2 runs (6 to 10 atoms): 7 to 8 s each on 16 vCPUs (AMD EPYC).", "HSE06 band edges of a bulk crystal in our DFT code, 2 runs (6 to 10 atoms): 10 to 19 s each on 16 vCPUs (AMD EPYC, Intel Xeon).", "r²SCAN+rVV10 relaxation of a slab in our DFT code, 3 runs (120 to 264 atoms): 227 to 3,311 s each on 16 vCPUs (Intel Xeon).", "r²SCAN+rVV10 single point of a slab in our DFT code, 3 runs (120 to 264 atoms): 150 to 985 s each on 16 vCPUs (Intel Xeon)."]}